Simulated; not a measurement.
{"formula": "LaIr6Ge4", "space_group": "P-6m2", "property": "orbital make-up of the electronic states", "method": {"name": "r²SCAN, with Löwdin's projections of the states", "program": "our DFT code", "known_error": "In our tests on 61 crystals, our DFT code and VASP agreed within 0.05 eV on a centre and 1 point on a share nine times in ten, but another choice of orbitals often changes a share by 10 to 60% of itself, and typically moves a centre by 0.1 eV, or by 0.3 for an early metal's d and 0.7 for a metal's p."}, "notes": ["Our DFT code projects the states on free atoms' orbitals, made orthogonal by Löwdin's method, and our own script averages over energy, so counts and shares are approximate.", "A shell's centre is the mean energy of the middle 80% of its filled states, over all its element's atoms, and its marks are the means around their 10% and 90% points. Its count includes its share of the bonds, so a formally empty shell has one too.", "Energies are from the Fermi level, and states are counted down to −12 eV, or −17 for La 5d, Ge 4s and Ge 4p. A shell may have gaps between its marks, so its centre is a mean and needn't be a level. Weight in a distant band can pull a mark far out, and the centre too.", "Densities of states are of both spins, and are converged to about 5%, except beside narrow peaks and in dips. Those at the Fermi level are averaged over about 0.1 eV, so beside a steep edge they take in its tail.", "The rest of the states lies in shells that aren't named, such as most elements' outer s, or in no orbital, as between the atoms. Most metals' empty p shells aren't projected on, so their neighbours' counts and shares take in part of that weight.", "The d shell of La is wide enough to take in part of the neighbours' states, so its weight in the filled states and at the Fermi level can be too high.", "The f shell of La is empty in the free atom, so its count is mixed in from other states, and its weight in the filled states and at the Fermi level depends much on the projection.", "These states are calculated without spin–orbit coupling, which would split Ir 5d."], "values": {"filled_shells": {"La 5d": {"electrons_per_atom": 2.2, "centre_eV": -3.34, "lower_mark_eV": -8.6, "upper_mark_eV": -0.9}, "La 4f": {"electrons_per_atom": 0.2, "centre_eV": -2.11, "lower_mark_eV": -5.3, "upper_mark_eV": -0.5}, "Ir 5d": {"electrons_per_atom": 8.1, "centre_eV": -3.14, "lower_mark_eV": -5.9, "upper_mark_eV": -1.1}, "Ge 4s": {"electrons_per_atom": 1.4, "centre_eV": -9.91, "lower_mark_eV": -11.9, "upper_mark_eV": -3.9}, "Ge 4p": {"electrons_per_atom": 2.8, "centre_eV": -4.77, "lower_mark_eV": -8.0, "upper_mark_eV": -1.6}}, "states_at_the_fermi_level_per_eV_per_atom": 0.32, "mean_states_per_eV_per_atom_in_ranges_from_the_fermi_level": {"−1.5 to 0 eV": 0.65, "−0.3 to 0 eV": 0.34, "0 to 0.3 eV": 0.32, "0 to 1.5 eV": 0.36}, "shares_at_the_fermi_level_percent": {"Ir 5d": 74, "Ge 4p": 11, "La 5d": 6, "Ge 4s": 3, "La 4f": 1, "the rest": 5}, "states_at_the_fermi_level_per_eV_per_atom_of_its_element": {"La 5d": 0.2, "La 4f": 0.04, "Ir 5d": 0.43, "Ge 4s": 0.026, "Ge 4p": 0.095}}, "structure": {"cell": {"a": 7.181, "c": 3.939}, "sites": [["La", "1a", 0, 0, 0], ["Ir", "3j", 0.5333, 0.4667, 0], ["Ir", "3k", 0.2009, 0.7991, 0.5], ["Ge", "1c", "1/3", "2/3", 0], ["Ge", "3k", 0.8033, 0.1967, 0.5]], "relaxed_in": "r²SCAN", "starting_structure": "a guess, made by putting other elements into another crystal's structure, and relaxing or resizing it with learned potentials"}, "ground_state": {"method": "r²SCAN", "program": "our DFT code", "energy_above_hull_meV_per_atom": 0, "magnetic_order": "none"}, "notes_on_the_results": {"notes": ["Within 1.5 eV of the Fermi level the density of states, per eV and atom and averaged over about 0.1 eV, is highest (1.39) at −1.35 eV. Within 1.5 eV of the Fermi level it is lowest (0.18) at the upper end of that range."]}, "run_times": {"this_property": ["Our DFT code, r²SCAN single point with density of states (11 atoms, 324 k-points, 2,057-point k-mesh for the density of states): 32 s on 16 vCPUs (AMD EPYC)."]}}